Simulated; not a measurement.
{"formula": "TlCu6O8Br", "space_group": "Fm-3m", "property": "band gap", "method": {"name": "HSE06, without phonons or spin–orbit coupling", "program": "dft", "known_error": "In our tests HSE06 and r²SCAN disagreed on which magnets are half-metals, as on Co₂MnSi and Co₂FeSi, and we have no test of one spin's gap against measurement."}, "notes": ["HSE06 exaggerates a metal's splitting of the spins, and can make a half-metal of one that really has no such gap, or no moments.", "The calculation keeps the crystal's symmetry, so it could miss a gap that needs orbitals or charges to order, or atoms to pair.", "The remaining notes are on the crystal's structure and ground state.", "Without a U, r²SCAN can turn an insulating oxide or halide with moments into a metal.", "r²SCAN can give a metal moments that are too large, or that the real one lacks, and can choose the wrong order."], "caution": "The crystal's structure or ground state is in some doubt; see the notes after the results.", "values": {"band_gap_eV": 0.0, "gap_of_one_spin_eV": 2.23, "sizes_of_the_largest_moments_within_atomic_spheres_μB": {"Cu": 0.72}}, "structure": {"cell": {"a": 9.191}, "sites": [["Tl", "4a", 0, 0, 0], ["Cu", "24d", 0, 0.25, 0.25], ["Br", "4b", 0.5, 0.5, 0.5], ["O", "32f", 0.1453, 0.1453, 0.1453]], "relaxed_in": "r²SCAN", "starting_structure": "a guess, made by putting other elements into a structure that a learned potential had relaxed, and scaling its cell"}, "ground_state": {"method": "r²SCAN", "program": "dft", "energy_above_hull_meV_per_atom": 0, "band_gap_eV": 0.0, "band_gap_with_spin_orbit_eV": 0.0, "magnetic_order": "ferrimagnetic", "kind_of_order_is_decided_in_this_method": false}, "notes_on_the_results": {"notes": ["It is a half-metal in HSE06: the minority spin has a gap of 2.23 eV, with the Fermi level about 0.6 eV above the gap's lower edge.", "In r²SCAN it isn't a half-metal.", "The remaining notes are on the crystal's structure and ground state.", "The magnetic order is undecided, since the lowest states are too close to rank with confidence.", "In its magnetic order, a distortion strains the crystal by up to 0.4% and shifts atoms by up to 0.03 Å, which is averaged out in the structure that is given."]}, "run_times": {"this_property": ["HSE06 single point with band energies, 2 runs (16 atoms, 75 k-points, bands at 8 k-points, spin-polarised): 2.0 to 2.2 min each on 16 vCPUs (Intel Xeon).", "PBEsol+U single point, 2 runs (16 atoms, 16 k-points, spin-polarised): 4 to 5 s each on 4 vCPUs (Intel Xeon).", "PBEsol+U search for the lowest filling of the orbitals (16 atoms, 16 k-points, spin-polarised, light settings): 7 s on 4 vCPUs (Intel Xeon).", "Together these used 69 vCPU-minutes."]}}